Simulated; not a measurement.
{"series": "The (112) films of NbP (TaAs type) whose faces are the two unlike sides of one cut, with the upper ending in Nb, with O on the upper face", "what_changes": "the thickness", "about": "These values are gathered from the members' own records, and the series may have further members that aren't given here. A pair of members is compared in the methods that have both. The methods disagree on it if two put it in opposite orders, each by more than any stated margin, and it's otherwise too close to tell if one is within that margin. Signs are counted likewise. A percentage is null where the mean size is within the margin. Agreement between methods doesn't show that they're right.", "quantities": [{"quantity": "the ballistic conductance per area along [1-10], in 1/(fΩ m²)", "methods_and_checks": ["Plane-wave DFT in VASP, for perfect, free-standing cuts through the crystal, relaxed in r²SCAN, and scaled to each other method's lattice. The cover has one atom in each repeat of the bare film, or 3.4 per nm². It's perfectly ordered, so it changes the bands but scatters nothing. Its atoms lie 4.7 Å apart, in rows that are 6.2 Å apart and run at 0° to [1-10] and 90° to [11-1]. PBEsol+SOC has spin–orbit coupling. Sizes are nominal. The ballistic conductance counts the open channels at 300 K, and isn't a resistivity. It hasn't been checked against measurements."], "members": [{"member": "0.66 nm, of Nb6OP6", "note": "Of the bare film. It has moments in r²SCAN, unlike the bulk in these runs. r²SCAN tends to overestimate a metal's moments, so they may be too large or spurious. Of the bare film. The methods differ by over half on the largest moment, which is part of their spread.", "r²SCAN": 0.225, "PBEsol": 0.239, "RPBE": 0.232, "PBEsol+SOC": 0.234}, {"member": "1.09 nm, of Nb10OP10", "note": "Of the bare film. It has moments in r²SCAN, unlike the bulk in these runs. r²SCAN tends to overestimate a metal's moments, so they may be too large or spurious. Of the bare film. The methods differ by over half on the largest moment, which is part of their spread.", "r²SCAN": 0.139, "PBEsol": 0.147, "RPBE": 0.141, "PBEsol+SOC": 0.146}], "agreement": {"margin": 0.002, "all methods": {"on_each_member's_sign": {"agree": 2, "disagree": 0}, "on_each_pair's_order": {"agree": 1, "disagree": 0}}, "PBEsol against r²SCAN": {"on_each_member's_sign": {"agree": 2, "disagree": 0}, "on_each_pair's_order": {"agree": 1, "disagree": 0}, "mean_difference": 0.011, "mean_absolute_difference_as_percent_of_the_mean_size": 6.0, "mean_absolute_difference_in_changes_between_members_as_percent_of_their_mean_size": 7.0}, "RPBE against r²SCAN": {"on_each_member's_sign": {"agree": 2, "disagree": 0}, "on_each_pair's_order": {"agree": 1, "disagree": 0}, "mean_difference": 0.0045, "mean_absolute_difference_as_percent_of_the_mean_size": 2.5, "mean_absolute_difference_in_changes_between_members_as_percent_of_their_mean_size": 5.8}, "PBEsol+SOC against r²SCAN": {"on_each_member's_sign": {"agree": 2, "disagree": 0}, "on_each_pair's_order": {"agree": 1, "disagree": 0}, "mean_difference": 0.008, "mean_absolute_difference_as_percent_of_the_mean_size": 4.4, "mean_absolute_difference_in_changes_between_members_as_percent_of_their_mean_size": 2.3}}}, {"quantity": "the ballistic conductance per area along [11-1], in 1/(fΩ m²)", "methods_and_checks": ["Plane-wave DFT in VASP, for perfect, free-standing cuts through the crystal, relaxed in r²SCAN, and scaled to each other method's lattice. The cover has one atom in each repeat of the bare film, or 3.4 per nm². It's perfectly ordered, so it changes the bands but scatters nothing. Its atoms lie 4.7 Å apart, in rows that are 6.2 Å apart and run at 0° to [1-10] and 90° to [11-1]. PBEsol+SOC has spin–orbit coupling. Sizes are nominal. The ballistic conductance counts the open channels at 300 K, and isn't a resistivity. It hasn't been checked against measurements."], "members": [{"member": "0.66 nm, of Nb6OP6", "note": "Of the bare film. It has moments in r²SCAN, unlike the bulk in these runs. r²SCAN tends to overestimate a metal's moments, so they may be too large or spurious. Of the bare film. The methods differ by over half on the largest moment, which is part of their spread.", "r²SCAN": 0.227, "PBEsol": 0.257, "RPBE": 0.239, "PBEsol+SOC": 0.253}, {"member": "1.09 nm, of Nb10OP10", "note": "Of the bare film. It has moments in r²SCAN, unlike the bulk in these runs. r²SCAN tends to overestimate a metal's moments, so they may be too large or spurious. Of the bare film. The methods differ by over half on the largest moment, which is part of their spread.", "r²SCAN": 0.154, "PBEsol": 0.164, "RPBE": 0.157, "PBEsol+SOC": 0.163}], "agreement": {"margin": 0.001, "all methods": {"on_each_member's_sign": {"agree": 2, "disagree": 0}, "on_each_pair's_order": {"agree": 1, "disagree": 0}}, "PBEsol against r²SCAN": {"on_each_member's_sign": {"agree": 2, "disagree": 0}, "on_each_pair's_order": {"agree": 1, "disagree": 0}, "mean_difference": 0.02, "mean_absolute_difference_as_percent_of_the_mean_size": 10.5, "mean_absolute_difference_in_changes_between_members_as_percent_of_their_mean_size": 27.4}, "RPBE against r²SCAN": {"on_each_member's_sign": {"agree": 2, "disagree": 0}, "on_each_pair's_order": {"agree": 1, "disagree": 0}, "mean_difference": 0.0075, "mean_absolute_difference_as_percent_of_the_mean_size": 3.9, "mean_absolute_difference_in_changes_between_members_as_percent_of_their_mean_size": 12.3}, "PBEsol+SOC against r²SCAN": {"on_each_member's_sign": {"agree": 2, "disagree": 0}, "on_each_pair's_order": {"agree": 1, "disagree": 0}, "mean_difference": 0.0175, "mean_absolute_difference_as_percent_of_the_mean_size": 9.2, "mean_absolute_difference_in_changes_between_members_as_percent_of_their_mean_size": 23.3}}}, {"quantity": "the adsorption energy over half a molecule, in eV", "methods_and_checks": ["Plane-wave DFT in VASP, for perfect, free-standing cuts through the crystal, relaxed in r²SCAN, and scaled to each other method's lattice. The cover has one atom in each repeat of the bare film, or 3.4 per nm². It's perfectly ordered, so it changes the bands but scatters nothing. Its atoms lie 4.7 Å apart, in rows that are 6.2 Å apart and run at 0° to [1-10] and 90° to [11-1]. PBEsol+SOC has spin–orbit coupling. Sizes are nominal. The ballistic conductance counts the open channels at 300 K, and isn't a resistivity. It hasn't been checked against measurements."], "members": [{"member": "0.66 nm, of Nb6OP6", "note": "Of the bare film. It has moments in r²SCAN, unlike the bulk in these runs. r²SCAN tends to overestimate a metal's moments, so they may be too large or spurious. Of the bare film. The methods differ by over half on the largest moment, which is part of their spread.", "r²SCAN": -4.15, "PBEsol": -4.21, "RPBE": -3.82}, {"member": "1.09 nm, of Nb10OP10", "note": "Of the bare film. It has moments in r²SCAN, unlike the bulk in these runs. r²SCAN tends to overestimate a metal's moments, so they may be too large or spurious. Of the bare film. The methods differ by over half on the largest moment, which is part of their spread.", "r²SCAN": -4.19, "PBEsol": -4.15, "RPBE": -3.77}], "agreement": {"margin": 0.03, "all methods": {"on_each_member's_sign": {"agree": 2, "disagree": 0}, "on_each_pair's_order": {"agree": 0, "disagree": 1}}, "PBEsol against r²SCAN": {"on_each_member's_sign": {"agree": 2, "disagree": 0}, "on_each_pair's_order": {"agree": 0, "disagree": 1}, "mean_difference": -0.01, "mean_absolute_difference_as_percent_of_the_mean_size": 1.2, "mean_absolute_difference_in_changes_between_members_as_percent_of_their_mean_size": 250.0}, "RPBE against r²SCAN": {"on_each_member's_sign": {"agree": 2, "disagree": 0}, "on_each_pair's_order": {"agree": 0, "disagree": 1}, "mean_difference": 0.375, "mean_absolute_difference_as_percent_of_the_mean_size": 9.0, "mean_absolute_difference_in_changes_between_members_as_percent_of_their_mean_size": 225.0}}}]}